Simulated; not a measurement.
{"series": "The cleavage of hcp Ru on (0 0 0 1), with Co on Ru sites", "what_changes": "the coverage", "about": "These values are gathered from the members' own records, and the series may have further members that aren't given here. A pair of members is compared in the methods that have both. The methods disagree on it if two put it in opposite orders, each by more than any stated margin, and it's otherwise too close to tell if one is within that margin. Signs are counted likewise. A percentage is null where the mean size is within the margin. Agreement between methods doesn't show that they're right.", "quantities": [{"quantity": "the change in the relaxed work of separation, in eV for each guest", "methods_and_checks": ["The work of separation is the energy to part the crystal at a cut, per unit area, and so is the sum of the two new faces' energies. The rigid one moves the two sides apart with no atom relaxed, and the traction is its slope with the opening. The relaxed work's change for each guest is the guest's energy on the new face less that in the crystal, which is the segregation energy in Rice and Wang's theory of embrittlement. A negative one weakens the crystal. The number of guests is fixed, as in a fast fracture, and every cell is neutral. r²SCAN relaxed a member in VASP 6.6.1 (a patched build), and any other functional is a single point on its structures, strained to its own lattice but for HSE06 and r²SCAN+rVV10. On the cases calculated so far, the main method missed its check against published measurements, most of them taken from abstracts or at second hand: against solutes' measured enthalpies of segregation to elements' surfaces, the sign was right in 63 of 69. The size was off by 85% (0.33 eV) at the median of 30, and typically 1.7 times the measured one, and the order was right in 87% of the pairs whose measurements differ by over 30%."], "members": [{"member": "3.95 per nm²", "note": "From either of two starts, a single point for PBEsol's value kept under half the moments of the state that it repeats, so it may be another magnetic state's. From either of two starts, a single point for RPBE's value kept under half the moments of the state that it repeats, so it may be another magnetic state's.", "r2SCAN": -0.45, "PBEsol": -0.22, "RPBE": -0.26, "r2SCAN+rVV10": -0.46}, {"member": "5.26 per nm²", "note": "From either of two starts, a single point for PBEsol's value kept under half the moments of the state that it repeats, so it may be another magnetic state's. From either of two starts, a single point for RPBE's value kept under half the moments of the state that it repeats, so it may be another magnetic state's.", "r2SCAN": -0.43, "PBEsol": -0.22, "RPBE": -0.29, "r2SCAN+rVV10": -0.46}, {"member": "7.9 per nm²", "note": "From either of two starts, a single point for PBEsol's value kept under half the moments of the state that it repeats, so it may be another magnetic state's.", "r2SCAN": -0.37, "PBEsol": -0.2, "RPBE": -0.24, "r2SCAN+rVV10": -0.38}, {"member": "15.79 per nm²", "r2SCAN": -0.34, "PBEsol": -0.21, "RPBE": -0.24, "r2SCAN+rVV10": -0.37}], "agreement": {"margin": 0.03, "all methods": {"on_each_member's_sign": {"agree": 4, "disagree": 0}, "on_each_pair's_order": {"agree": 0, "disagree": 0, "too_close_to_tell": 6}}, "PBEsol against r2SCAN": {"on_each_member's_sign": {"agree": 4, "disagree": 0}, "on_each_pair's_order": {"agree": 0, "disagree": 0, "too_close_to_tell": 6}, "mean_difference": 0.185, "mean_absolute_difference_as_percent_of_the_mean_size": 46.5, "mean_absolute_difference_in_changes_between_members_as_percent_of_their_mean_size": 87.2}, "RPBE against r2SCAN": {"on_each_member's_sign": {"agree": 4, "disagree": 0}, "on_each_pair's_order": {"agree": 2, "disagree": 0, "too_close_to_tell": 4}, "mean_difference": 0.14, "mean_absolute_difference_as_percent_of_the_mean_size": 35.2, "mean_absolute_difference_in_changes_between_members_as_percent_of_their_mean_size": 71.8}, "r2SCAN+rVV10 against r2SCAN": {"on_each_member's_sign": {"agree": 4, "disagree": 0}, "on_each_pair's_order": {"agree": 4, "disagree": 0, "too_close_to_tell": 2}, "mean_difference": -0.02, "mean_absolute_difference_as_percent_of_the_mean_size": 5.0, "mean_absolute_difference_in_changes_between_members_as_percent_of_their_mean_size": 20.5}}}, {"quantity": "the change in the peak of the rigid traction, in per cent", "methods_and_checks": ["The work of separation is the energy to part the crystal at a cut, per unit area, and so is the sum of the two new faces' energies. The rigid one moves the two sides apart with no atom relaxed, and the traction is its slope with the opening. The relaxed work's change for each guest is the guest's energy on the new face less that in the crystal, which is the segregation energy in Rice and Wang's theory of embrittlement. A negative one weakens the crystal. The number of guests is fixed, as in a fast fracture, and every cell is neutral. r²SCAN relaxed a member in VASP 6.6.1 (a patched build), and any other functional is a single point on its structures, strained to its own lattice but for HSE06 and r²SCAN+rVV10. On the cases calculated so far, the main method missed its check against published measurements, most of them taken from abstracts or at second hand: against solutes' measured enthalpies of segregation to elements' surfaces, the sign was right in 63 of 69. The size was off by 85% (0.33 eV) at the median of 30, and typically 1.7 times the measured one, and the order was right in 87% of the pairs whose measurements differ by over 30%."], "members": [{"member": "3.95 per nm²", "note": "From either of two starts, a single point for PBEsol's value kept under half the moments of the state that it repeats, so it may be another magnetic state's. From either of two starts, a single point for RPBE's value kept under half the moments of the state that it repeats, so it may be another magnetic state's.", "r2SCAN": -5.4, "PBEsol": -1.6, "RPBE": -3.7, "r2SCAN+rVV10": -5.2}, {"member": "5.26 per nm²", "note": "From either of two starts, a single point for PBEsol's value kept under half the moments of the state that it repeats, so it may be another magnetic state's. From either of two starts, a single point for RPBE's value kept under half the moments of the state that it repeats, so it may be another magnetic state's.", "r2SCAN": -6.3, "PBEsol": -3.1, "RPBE": -4.7, "r2SCAN+rVV10": -6.2}, {"member": "7.9 per nm²", "note": "From either of two starts, a single point for PBEsol's value kept under half the moments of the state that it repeats, so it may be another magnetic state's.", "r2SCAN": -8.5, "PBEsol": -4.7, "RPBE": -7.3, "r2SCAN+rVV10": -8.3}, {"member": "15.79 per nm²", "r2SCAN": -15.6, "PBEsol": -11.5, "RPBE": -15.1, "r2SCAN+rVV10": -15.4}], "agreement": {"margin": 1.0, "all methods": {"on_each_member's_sign": {"agree": 4, "disagree": 0}, "on_each_pair's_order": {"agree": 5, "disagree": 0, "too_close_to_tell": 1}}, "PBEsol against r2SCAN": {"on_each_member's_sign": {"agree": 4, "disagree": 0}, "on_each_pair's_order": {"agree": 5, "disagree": 0, "too_close_to_tell": 1}, "mean_difference": 3.72, "mean_absolute_difference_as_percent_of_the_mean_size": 41.6, "mean_absolute_difference_in_changes_between_members_as_percent_of_their_mean_size": 8.2}, "RPBE against r2SCAN": {"on_each_member's_sign": {"agree": 4, "disagree": 0}, "on_each_pair's_order": {"agree": 5, "disagree": 0, "too_close_to_tell": 1}, "mean_difference": 1.25, "mean_absolute_difference_as_percent_of_the_mean_size": 14.0, "mean_absolute_difference_in_changes_between_members_as_percent_of_their_mean_size": 12.2}, "r2SCAN+rVV10 against r2SCAN": {"on_each_member's_sign": {"agree": 4, "disagree": 0}, "on_each_pair's_order": {"agree": 5, "disagree": 0, "too_close_to_tell": 1}, "mean_difference": 0.175, "mean_absolute_difference_as_percent_of_the_mean_size": 2.0, "mean_absolute_difference_in_changes_between_members_as_percent_of_their_mean_size": 0.9}}}]}